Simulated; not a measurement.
{"reaction": "Pt(MeCp)(CH3)3 + Zn(C2H5)2 → Pt(C2H5)(MeCp)(CH3)2 + Zn(C2H5)(CH3)", "what": "Exchange of ligands in the gas: CH3 on Pt changes places with C2H5 on the Zn of Zn(C2H5)2.", "abbreviations": {"MeCp": "methylcyclopentadienyl, C6H7"}, "about": "One reaction of two uncharged molecules in the gas. The first is a precursor for atomic layer or chemical vapour deposition, a fragment of one or the product of its earlier exchanges, and the other a co-reactant, etchant, by-product or radical that it may meet. Such reactions run where doses overlap, and are only analogues of those on a surface. The reaction was listed by rule, so the same pair may react faster in another way, and its molecules may never have been made. Each is taken as a monomer, though some, such as BH3 and many of Al's, dimerise. Formulas show which atoms are joined, and no multiple bonds.", "method": {"program": "PySCF 2.15.1, in Gaussian basis sets with density fitting. Elements beyond Kr have scalar-relativistic core potentials, and lighter ones no relativity.", "search": "The learned potential OrbMol-v2 searched each molecule's shapes, conformers and spins. It sought the path from random guesses with the bonds half made, and by drawing the free molecules together, and followed each saddle down on both sides. Isomers of one complex are taken to interconvert freely.", "structures": "The lowest few forms of each molecule and the lowest path's saddles were relaxed in ωB97X-D3(BJ), in def2-TZVP with def2-SVP on C and H. So were that path's intermediates, and the reactants' complex and the deepest one where the potential binds them by over 34 kJ/mol, in one whole spin. That functional also gave the harmonic vibrations (by finite differences), the dipoles, the Mayer bond orders and the Hirshfeld charges, whose free atoms are spherical, spin-restricted Hartree–Fock ones.", "energies": "Single points on those structures in def2-TZVPD, with no counterpoise correction. ωB97M-V is the main method, and each molecule has the spin that is lowest in it. Open shells are unrestricted, and so is a singlet saddle, pair's complex or molecule with a partly filled d shell, where ωB97X-D3(BJ) finds that lower. Those states were tested for stability only in that functional, from which the others start. The d⁰ molecules of Cr, Ru and Os were tested too, unless a doubt says otherwise, but are taken as open shells only where all four functionals prefer that by 8 kJ/mol or more, since exact exchange favours it. Other singlet molecules are restricted and untested. r²SCAN has no exact exchange, and usually puts barriers too low. Spin–orbit coupling is left out, but for the levels of free O, OH and halogen atoms, which are from separate first-order PBE0 runs in our DFT code.", "thermal_terms": "Ideal gases at 1 bar, of rigid rotors with unscaled harmonic vibrations, each in one conformer. The entropy of modes under about 100 cm⁻¹ is damped by Grimme's formula. All the methods share these terms.", "rates": "Transition-state theory from the free reactants over each saddle, with Eckart's tunnelling. That is in series with their meeting, as hard spheres 5 Å across, and with the products' parting, by detailed balance with such a meeting (or for a single product, with its falling apart at kT/h). They're forward rates, in the limit of high pressure, with any complex in a steady state. An error of 10 kJ/mol changes one eightfold at 300 °C. The shared entropies' error can be tenfold too, and isn't in the spread."}, "known_errors": ["Against measurements on small molecules, ωB97M-V missed three of our five marks. Its reaction enthalpies are off by 7 kJ/mol on average (8%) in 27 cases with no transition metal, which passed, and by 20 (24%) in 14 with one, which missed. Its 16 rates of abstraction are off threefold on average, which passed. Its 12 other rates are off twentyfold, and their changes between like cases by 106%, which missed. The worst are its only two of transition metals: Ti(NMe2)4 with NH3 is ten million times too slow, for no known reason, and Fe(CO)4 with H2, which changes spin, 20,000 times too fast. Its 20 activation energies are off by 7 kJ/mol (42%), which missed. In that order CCSD(T), which lacks that Ti case, is off by 6%, 16%, elevenfold, eightfold and 21%. Four more cases have no calculated rate. Nearly all the rates are of silanes and germanes, and none is of Mo, W, Ru, Rh or Ir, nor of an exchange between centres, a silylation, an addition to an oxo or a transfer of O.", "In 47 random cases with a rate, most of them small, a separate search from other random starts gave one over ten times higher in 1 (2%), by 300,000 times, and over ten times lower in 2.", "DFT refines only the potential's lowest saddle for a stage, unless that fails. "], "molecules": {"Pt(MeCp)(CH3)3": {"spin": "singlet", "reacting_bonds": ["Pt–C 2.05 Å, order 0.95"], "charges_e": ["Pt +0.49"], "dipole_D": 1.75, "symmetry_number": 1}, "Zn(C2H5)2": {"spin": "singlet", "reacting_bonds": ["Zn–C 1.96 Å, order 0.97"], "charges_e": ["Zn +0.48"], "dipole_D": 0.13, "symmetry_number": 2}, "Pt(C2H5)(MeCp)(CH3)2": {"spin": "singlet", "reacting_bonds": ["Pt–C 2.05 Å, order 0.92"], "charges_e": ["Pt +0.49"], "dipole_D": 1.54, "symmetry_number": 1}, "Zn(C2H5)(CH3)": {"spin": "singlet", "reacting_bonds": ["Zn–C 1.94 Å, order 1.01"], "charges_e": ["Zn +0.48"], "dipole_D": 0.09, "symmetry_number": 1}}, "reaction_enthalpy_at_298_K_kJ_mol": {"ωB97M-V": -22.3, "PW6B95-D3(BJ)": -21.0, "PBE0-D3(BJ)": -20.9, "r²SCAN-D4": -22.0, "range": "1.4 kJ/mol, 6% of their mean size", "signs": "agree"}, "of_which_zero_point_kJ_mol": 0.1, "reaction_entropy_at_298_K_J_mol_K": -6.2, "ωB97M-V_reaction_free_energy_at_1_bar_kJ_mol": {"100 °C": -20.3, "200 °C": -20.3, "300 °C": -20.4, "400 °C": -20.5}, "paths": [{"whole_spin": "singlet", "tries": 376, "path": "The lowest that one search found. A lower one may exist.", "another_search": "Those tries were in two searches, of which the other gave a path that DFT didn't confirm whole.", "stages": [{"saddle_between": "the reactants' complex and the products' complex, by descents in DFT", "imaginary_mode_cm-1": "143i", "enthalpy_over_the_free_reactants_at_298_K_kJ_mol": {"ωB97M-V": 166.4, "PW6B95-D3(BJ)": 156.1, "PBE0-D3(BJ)": 159.6, "r²SCAN-D4": 145.4, "range": "21.0 kJ/mol, 13% of their mean size", "signs": "agree"}, "of_which_zero_point_kJ_mol": 3.4, "entropy_at_298_K_J_mol_K": -219.7, "parting": ["Pt–C 2.20 Å, order 0.78", "Zn–C 2.00 Å, order 0.90"], "forming": ["Pt–C 3.03 Å, order 0.08", "Zn–C 2.61 Å, order 0.16"], "other_bonds_between_the_two": ["Pt–Zn 2.69 Å, order 0.13"], "charge_on_the_first_reactants_atoms_e": 0.1, "structure_Å": "Pt 0.00 0.00 0.00; C 0.14 1.37 -1.58; H 0.42 2.35 -1.18; H 0.95 1.01 -2.24; H -0.77 1.49 -2.19; C 0.48 -0.85 1.97; H -0.49 -0.96 2.47; H 1.07 -0.14 2.57; H 0.96 -1.84 2.03; C -0.39 1.67 1.13; H -1.05 2.36 0.59; H 0.56 2.19 1.35; H -0.85 1.38 2.08; C -2.98 0.38 -1.15; H -3.32 0.94 -0.28; H -3.85 -0.16 -1.56; H -2.63 1.08 -1.91; C -1.93 -0.63 -0.75; C -2.25 -1.67 0.25; H -3.08 -1.61 0.96; C -1.28 -2.61 0.20; H -1.16 -3.46 0.87; C -0.31 -2.24 -0.86; H 0.53 -2.86 -1.18; C -0.86 -1.18 -1.59; H -0.57 -0.85 -2.59; Zn 2.43 -1.13 0.25; C 2.92 0.81 0.15; H 3.70 0.80 -0.64; H 2.19 1.56 -0.18; C 3.53 1.23 1.49; H 2.76 1.29 2.28; H 4.01 2.22 1.44; H 4.30 0.52 1.85; C 2.99 -3.03 0.17; H 2.89 -3.36 -0.88; H 4.08 -3.05 0.37; C 2.28 -4.02 1.10; H 2.64 -5.06 0.97; H 2.43 -3.76 2.16; H 1.19 -4.04 0.93"}]}], "rates": {"caution": "Some of these results are doubtful; see the notes after them.", "°C": [100, 200, 300, 400], "log10_rate_constant_cm3_per_molecule_and_s": {"ωB97M-V": [-41.2, -36.0, -32.6, -30.2], "PW6B95-D3(BJ)": [-39.7, -34.9, -31.7, -29.4], "PBE0-D3(BJ)": [-40.2, -35.2, -32.0, -29.6], "r²SCAN-D4": [-38.2, -33.7, -30.7, -28.5], "range": [3.0, 2.3, 1.9, 1.7]}, "ωB97M-V_log10_chance_per_collision": [-31.5, -26.4, -23.1, -20.7], "ωB97M-V_limited_at_300_°C_by": "a saddle", "ωB97M-V_tunnelling_factor_at_the_highest_saddle": [1.0, 1.0, 1.0, 1.0], "notes_on_the_results": {"caution": ["The other search's path has no rate, and may lie lower, so the real rate may be far higher than the one given."]}}, "doubts": ["Some of these results are doubtful; see the notes after them."], "notes_on_the_results": {"doubts": ["Only one of the two searches found the lowest saddle on the potential, which isn't the one here, and it found no other near it. So this pair's saddles are easily missed, and a far lower one may exist.", "The other search's path has no rate, and may lie lower, so the real rate may be far higher than the one given."]}, "run_times": ["search over shapes, conformers and spins, with the learned potential OrbMol-v2, 2 runs (26 to 29 atoms): 144 to 205 s each on 16 vCPUs (AMD EPYC).", "ωB97X-D3(BJ) relaxations and vibrations, and single points in four functionals, in PySCF, 3 runs (15 to 29 atoms): 303 to 7,083 s each on 8 vCPUs (AMD EPYC, Intel Xeon).", "search over shapes, conformers and spins, with the learned potential OrbMol-v2, 2 runs (12 to 15 atoms): 16 to 30 s each on 4 vCPUs (AMD EPYC, Intel Xeon).", "ωB97X-D3(BJ) relaxations and vibrations, and single points in four functionals, in PySCF (12 atoms): 303 s on 4 vCPUs (Intel Xeon).", "search for a reaction's path, with the learned potential OrbMol-v2, 2 runs (41 atoms): 5,029 to 8,892 s each on 16 vCPUs (AMD EPYC).", "ωB97X-D3(BJ) saddle search and vibrations, and single points in four functionals, in PySCF, 2 runs (41 atoms): 20,661 to 23,249 s each on 16 vCPUs (AMD EPYC, Intel Xeon)."]}